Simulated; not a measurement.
{"series": "Sb at the grain boundaries of Co (fcc)", "what_changes": "the boundary", "about": "These values are gathered from the members' own records, and the series may have further members that aren't given here. A pair of members is compared in the methods that have both. The methods disagree on it if two put it in opposite orders, each by more than any stated margin, and it's otherwise too close to tell if one is within that margin. Signs are counted likewise. A percentage is null where the mean size is within the margin. Agreement between methods doesn't show that they're right.", "quantities": [{"quantity": "segregation energy, in eV: the guest's lowest form at the boundary less its lowest in the bulk, so negative where it's bound", "methods_and_checks": ["In our tests on 14 cases in metals, twice the area moved the lowest segregation energy by 0.04 eV on average (6% of the mean size, and at most 0.20 eV), and the change in the work of separation by 0.05 eV on average (5% of the mean size, and at most 0.39 eV). Harder searches on other potentials found a form over 0.05 eV lower, in the bulk or at the boundary, in none of 40 random cases, and on the faces in 1 of 40. This sort missed its lab check, of segregation energies in metals. Differences between guests' enthalpies in one metal were off by 0.43 eV, or 139% of their measured size. The median of three of our higher-energy boundaries stood for a polycrystal. Ours is the lowest site's energy at 0 K, while a measurement is made hot, and averages over many sites."], "members": [{"member": "Σ3 (112)[1-10] symmetric tilt boundary"}, {"member": "Σ9 (221)[1-10] symmetric tilt boundary"}, {"member": "Σ5 (310)[001] symmetric tilt boundary"}]}, {"quantity": "change in the ideal work of separation, in eV for each guest, when the boundary is parted into two free faces, with the guest in its lowest form on or just under either face", "methods_and_checks": ["In our tests on 14 cases in metals, twice the area moved the lowest segregation energy by 0.04 eV on average (6% of the mean size, and at most 0.20 eV), and the change in the work of separation by 0.05 eV on average (5% of the mean size, and at most 0.39 eV). Harder searches on other potentials found a form over 0.05 eV lower, in the bulk or at the boundary, in none of 40 random cases, and on the faces in 1 of 40. This sort passed its lab check, of the sign of a guest's effect on cohesion in metals. Most of those measurements are loose, and the size of the change is unchecked."], "members": [{"member": "Σ9 (221)[1-10] symmetric tilt boundary"}, {"member": "Σ5 (310)[001] symmetric tilt boundary"}]}]}